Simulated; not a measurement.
{"material": "Cmc2₁ SrBi₂Ta₂O₉(100) on P-3m1 CaMg₂Bi₂(0001)", "family": "junctions of semiconductors and insulators", "design": {"substrate": "CaMg2Bi2", "film": "SrBi2Ta2O9", "fit": 1}, "method": "One abrupt interface between two stoichiometric slabs in vacuum, at 0 K, with the film strained to the substrate. Indices are on the axes of each space group's standard setting. Each crystal was relaxed beforehand in r²SCAN+rVV10 in VASP. The learned potential PET-MAD ranked its faces and endings, and with D3 chose the arrangement, and but for magnetic metals and some other magnets set the film's thinning and inner displacements and each slab's far face, which DFT holds as they are. r²SCAN+rVV10 in our DFT code (PAW, 480 eV, dipole correction) relaxed up to 6 Å on each side of the interface, and the same atoms of each slab alone, for up to three pairs of endings. The values are those of the pair with the highest work of separation less the cost of its two cuts, which is the potential's less what the bare slabs gain in DFT. Band edges are those of the unstrained bulk crystals in HSE06, plus any spin–orbit shift, lined up by the atoms' potentials in each slab's middle, and followed to the interface along any field there. The spin–orbit shifts of CaMg₂Bi₂ and SrBi₂Ta₂O₉ are HSE06's own, on that build. They're how far the whole zone's edges move, against the mean potential, when the coupling is turned on.", "check_against_measurements": {"summary": "The valence offsets were compared with published measurements on 103 pairs, whatever face was measured, and the conduction offsets on 40, many of them derived from measured gaps. They were 0.91 and 0.93 eV off (root mean square). Half of the valence offsets were within 0.38 eV, but 19 missed by over 1 eV, and the worst by 3.9 eV. Sorted afterwards, those with a face that is said to be made neutral by a partly filled plane, or with a warning of a field, did no better than predicting no change, and those with a gap of over 6 eV were about 1.2 eV off. The work and the dipole are unchecked. About a fifth of the library was added after this comparison: most of its magnets, ordered alloys and semimetals, every crystal of over 24 atoms, and those with Pr, Nd or a noble gas.", "properties": {"valence offset": {"bar": "missed, with a mean error in a change of 0.92 eV, against a bar of 0.35 and 1.76 for predicting no change", "least_change_taken_as_resolved": "0.95 eV"}, "conduction offset": {"bar": "missed, with a mean error in a change of 0.70 eV, against a bar of 0.35 and 1.42 for predicting no change", "least_change_taken_as_resolved": "0.95 eV"}}}, "known_limit": "Our DFT code often warns that a k-mesh, which is shifted off Γ, lacks the crystal's symmetry. For 107 bulk crystals with that warning, the HSE06 gaps were within 0.1 eV of VASP's. Its effect on the slabs is untested.", "warnings": ["Only those faces of SrBi₂Ta₂O₉ that have small cells were tried, so it may have one of lower energy.", "Nothing tests how far the two crystals would react in time, or whether this interface could be grown. Other faces, endings or oxygen contents can give very different values."], "caution": "Some of these results are doubtful; see the notes after them.", "substrate": {"formula": "CaMg2Bi2", "space_group": "P-3m1", "lattice_lengths_A": [4.734, 4.734, 7.651], "face": "(0001)", "cells_in_the_ending": 1, "outer_planes_before_relaxing": "Mg, Bi at 1.0 Å, Ca at 2.8 Å", "on_the_relaxed_bare_face": "each element's outermost atom lies at a depth of 0.0 Å for Mg, 0.6 Å for Bi and 2.6 Å for Ca", "hse06_gap_eV": 0.5, "r2scan_rvv10_gap_without_spin_orbit_coupling_eV": 1.05, "spin_orbit_coupling_included": true, "bare_ionisation_energy_eV": 3.22, "bare_electron_affinity_eV": 2.72}, "film": {"formula": "SrBi2Ta2O9", "space_group": "Cmc2_1", "lattice_lengths_A": [24.755, 5.533, 5.518], "face": "(100)", "cells_in_the_ending": 1, "outer_planes_before_relaxing": "O₂, Bi₂ at 1.3 Å, O₂ at 2.3 Å (the cut goes through a plane of O₄, and leaves it partly filled, with O₂)", "on_the_relaxed_bare_face": "each element's outermost atom lies at a depth of 0.0 Å for O, 1.1 Å for Bi, 4.2 Å for Ta and 6.2 Å for Sr", "note": "The lattice lengths are the unstrained crystal's, and the bare levels the strained film's.", "hse06_gap_eV": 3.74, "r2scan_rvv10_gap_without_spin_orbit_coupling_eV": 2.9, "spin_orbit_coupling_included": true, "bare_ionisation_energy_eV": 8.69, "bare_electron_affinity_eV": 4.95}, "fit": "3 cells of SrBi₂Ta₂O₉(100) on 5 of CaMg₂Bi₂(0001), with [01-1] along [1-100], in 97.0 Å² and 243 atoms; the film is strained by +4.9% and +1.0% in the plane and −1.7% along its normal", "values": {"valence_offset_eV": null, "conduction_offset_eV": null, "work_of_separation_J_per_m2": 1.37, "shortest_distance_across_A": 1.95, "interface_dipole_eV": null, "alignment": null}, "standard_errors": {}, "definitions": {"valence_offset_eV": "The film's valence edge less the substrate's.", "conduction_offset_eV": "The film's conduction edge less the substrate's.", "work_of_separation_J_per_m2": "The energy to part the interface into two relaxed slabs, with the film still strained.", "shortest_distance_across_A": "The shortest distance between an atom of the substrate and one of the film.", "interface_dipole_eV": "How far joining raises the film's levels against the substrate's, from where a common vacuum level puts them."}, "search": ["the learned potential PET-MAD, with D3's dispersion, relaxed 32 placings, and has a work of separation of 1.35 J/m² for this one", "CaMg₂Bi₂ ends, before relaxing and in one cell of its face, in Mg, Bi at 1.0 Å, Ca at 2.8 Å", "SrBi₂Ta₂O₉ ends, before relaxing and in one cell of its face, in O₂, Bi₂ at 1.3 Å, O₂ at 2.3 Å (the cut goes through a plane of O₄, and leaves it partly filled, with O₂)"], "other_endings": [], "bonding": "shortest distance across 1.95 Å (O–Mg, the film's atom first); contacts within 1.17 times their covalent radii and 0.7 Å of both atoms' shortest: O–Mg 6.2 per nm² at 1.95–2.01 Å, Bi–Bi 3.1 per nm² at 3.12–3.41 Å", "structure": {"cell_A": [[0.0, 8.2, 0.0], [-11.835, -4.1, 0.0], [0.0, 0.0, 60.48]], "symbols": "Mg Bi Ca Bi Mg Mg Bi Ca Bi Mg Mg Bi Ca Bi Mg Mg Bi Ca Bi Mg Mg Bi Ca Bi Mg Mg Bi Ca Bi Mg Mg Bi Ca Bi Mg Mg Bi Ca Bi Mg Mg Bi Ca Bi Mg Mg Bi Ca Bi Mg Mg Bi Ca Bi Mg Mg Bi Ca Bi Mg Mg Bi Ca Bi Mg Mg Bi Ca Bi Mg Mg Bi Ca Bi Mg O O Bi Bi O O Ta Ta O O O O Sr Sr O O O O O O Ta Ta O O Bi Bi O O O O Bi Bi O O Ta Ta O O O O Sr Sr O O O O Ta Ta O O O O Bi Bi O O O O Bi Bi O O Ta Ta O O O O Sr Sr O O O O O O Ta Ta O O Bi Bi O O O O Bi Bi O O Ta Ta O O O O Sr Sr O O O O Ta Ta O O O O Bi Bi O O O O Bi Bi O O Ta Ta O O O O Sr Sr O O O O O O Ta Ta O O Bi Bi O O O O Bi Bi O O Ta Ta O O O O Sr Sr O O O O Ta Ta O O O O Bi Bi O O", "substrate_atoms": 75, "positions_from_the_learned_potential_A": [[-7.1, 1.37, 6.8], [-9.47, 2.74, 7.42], [-9.46, 0.0, 9.39], [-7.1, 1.37, 11.25], [-9.47, 2.73, 12.24], [-7.1, 1.37, 14.21], [-9.47, 2.73, 15.2], [-9.47, -0.0, 17.05], [-7.1, 1.37, 18.9], [-9.47, 2.73, 19.89], [-7.1, 1.37, 21.86], [-9.5, 2.75, 22.84], [-9.58, 0.04, 24.68], [-7.22, 1.28, 26.26], [-9.3, 2.91, 27.43], [-2.37, 1.37, 6.8], [-4.73, 2.74, 7.42], [-4.73, 0.0, 9.39], [-2.37, 1.37, 11.25], [-4.73, 2.73, 12.24], [-2.37, 1.37, 14.21], [-4.73, 2.73, 15.2], [-4.73, -0.0, 17.05], [-2.37, 1.37, 18.9], [-4.73, 2.73, 19.89], [-2.37, 1.37, 21.86], [-4.72, 2.75, 22.82], [-4.71, 0.08, 24.65], [-2.5, 1.39, 26.66], [-5.06, 2.52, 27.44], [-4.74, 5.47, 6.8], [-7.1, -1.36, 7.42], [-7.1, 4.1, 9.39], [-4.73, 5.47, 11.25], [-7.1, -1.37, 12.24], [-4.73, 5.47, 14.21], [-7.1, -1.37, 15.2], [-7.1, 4.1, 17.05], [-4.73, 5.47, 18.9], [-7.1, -1.37, 19.89], [-4.73, 5.47, 21.86], [-7.1, -1.36, 22.84], [-7.15, 4.07, 24.65], [-4.69, 5.23, 26.39], [-6.74, -1.22, 27.5], [-9.47, -2.73, 6.8], [-11.83, -1.36, 7.42], [-11.83, 4.1, 9.39], [-9.47, -2.73, 11.25], [-11.84, -1.37, 12.24], [-9.47, -2.73, 14.21], [-11.84, -1.37, 15.2], [0.0, 0.0, 17.05], [-9.47, -2.73, 18.9], [-11.84, -1.37, 19.89], [-9.47, -2.73, 21.86], [-11.83, -1.39, 22.85], [-0.02, 0.04, 24.88], [-9.29, -2.52, 26.53], [-0.17, 2.81, 27.8], [-0.0, 5.47, 6.8], [-2.37, 6.84, 7.42], [-2.36, 4.1, 9.39], [-11.84, 1.37, 11.25], [-2.37, 6.83, 12.24], [-11.84, 1.37, 14.21], [-2.37, 6.83, 15.2], [-2.37, 4.1, 17.05], [-11.84, 1.37, 18.9], [-2.37, 6.83, 19.89], [-11.84, 1.37, 21.86], [-2.36, 6.82, 22.88], [-2.21, 4.02, 24.76], [-11.74, 1.45, 26.77], [-2.4, 6.84, 27.3], [-4.31, 4.48, 53.66], [-2.7, 2.08, 53.68], [-6.66, -0.31, 52.57], [-2.05, 0.51, 52.52], [-4.94, 6.09, 51.3], [-0.19, 6.86, 51.27], [-4.5, 6.32, 49.48], [-0.54, 6.35, 49.49], [-4.57, 0.34, 49.51], [-2.55, 6.54, 49.56], [-4.45, 4.46, 49.09], [-2.55, 2.3, 49.05], [-2.49, 0.2, 47.46], [-2.47, 4.3, 47.46], [-0.79, 6.39, 47.46], [-4.38, 6.68, 47.46], [-2.56, 2.29, 45.8], [-4.43, 4.45, 45.75], [-2.54, 6.58, 45.41], [-4.61, 0.34, 45.44], [-0.53, 6.34, 45.42], [-4.47, 6.34, 45.43], [-0.38, 6.76, 43.59], [-4.82, 6.33, 43.59], [-2.07, 0.01, 42.58], [-6.23, -0.26, 42.62], [-2.29, 6.34, 41.43], [-4.37, 0.05, 41.42], [-2.4, 2.09, 41.35], [-4.26, 4.29, 41.33], [-4.26, 1.79, 40.15], [-4.03, 6.15, 40.18], [-2.84, 0.18, 39.18], [-2.36, 4.71, 39.18], [-2.5, 0.19, 37.34], [-2.5, 4.29, 37.35], [-2.64, 2.38, 37.33], [-4.52, 4.53, 37.36], [-2.46, 6.5, 37.01], [-4.53, 0.24, 36.96], [-4.46, 6.35, 35.3], [-0.49, 6.35, 35.3], [-2.77, 4.34, 35.3], [-2.41, 0.53, 35.3], [-4.52, 0.24, 33.71], [-2.49, 6.5, 33.6], [-2.52, 4.31, 33.29], [-2.53, 0.19, 33.31], [-4.54, 4.48, 33.26], [-2.56, 2.41, 33.35], [-2.29, 4.68, 31.47], [-2.79, 0.34, 31.45], [-4.57, 5.14, 29.46], [-4.43, 0.43, 29.94], [-5.77, -1.29, 29.23], [-2.78, 6.39, 29.2], [-0.36, 0.38, 53.66], [-10.59, 2.08, 53.68], [-2.71, 3.79, 52.57], [-9.94, 0.51, 52.52], [-1.0, 1.99, 51.3], [-8.08, -1.34, 51.27], [-0.56, 2.22, 49.48], [-8.43, -1.85, 49.49], [-0.62, 4.44, 49.51], [-10.44, -1.66, 49.56], [-0.5, 0.36, 49.09], [-10.44, 2.3, 49.05], [-10.38, 0.2, 47.46], [-10.36, 4.3, 47.46], [-8.68, -1.81, 47.46], [-0.44, 2.58, 47.46], [-10.45, 2.29, 45.8], [-0.49, 0.35, 45.75], [-10.43, -1.62, 45.41], [-0.66, 4.44, 45.44], [-8.42, -1.86, 45.42], [-0.52, 2.24, 45.43], [-8.27, -1.44, 43.59], [-0.87, 2.24, 43.59], [-9.96, 0.01, 42.58], [-2.29, 3.84, 42.62], [-10.18, -1.86, 41.43], [-0.43, 4.15, 41.42], [-10.29, 2.09, 41.35], [-0.32, 0.19, 41.33], [-0.32, 5.89, 40.15], [-0.09, 2.05, 40.18], [-10.73, 0.18, 39.18], [-10.25, -3.49, 39.18], [-10.39, 0.19, 37.34], [-10.39, 4.29, 37.35], [-10.53, 2.38, 37.33], [-0.57, 0.43, 37.36], [-10.35, -1.7, 37.01], [-0.58, 4.34, 36.96], [-0.52, 2.25, 35.3], [-8.38, -1.85, 35.3], [-10.66, 4.34, 35.3], [-10.3, 0.53, 35.3], [-0.57, 4.37, 33.68], [-10.37, -1.68, 33.66], [-10.4, 4.27, 33.28], [-10.41, 0.19, 33.28], [-0.58, 0.37, 33.29], [-10.46, 2.36, 33.25], [-10.34, -3.4, 31.49], [-10.91, -0.11, 31.44], [-0.42, 2.31, 30.97], [-0.91, 5.62, 30.04], [-1.12, 3.65, 29.36], [-11.19, -2.38, 29.24], [-8.25, 0.38, 53.66], [-6.64, -2.02, 53.68], [-10.6, 3.79, 52.57], [-5.99, 4.61, 52.52], [-8.89, 1.99, 51.3], [-4.14, 2.76, 51.27], [-8.45, 2.22, 49.48], [-4.48, 2.25, 49.49], [-8.51, 4.44, 49.51], [-6.5, 2.44, 49.56], [-8.39, 0.36, 49.09], [-6.5, -1.8, 49.05], [-6.44, 4.3, 47.46], [-6.41, 0.2, 47.46], [-4.74, 2.29, 47.46], [-8.33, 2.58, 47.46], [-6.5, -1.81, 45.8], [-8.38, 0.35, 45.75], [-6.49, 2.48, 45.41], [-8.55, 4.44, 45.44], [-4.47, 2.24, 45.42], [-8.42, 2.24, 45.43], [-4.32, 2.66, 43.59], [-8.76, 2.24, 43.59], [-6.01, 4.11, 42.58], [-10.18, 3.84, 42.62], [-6.24, 2.24, 41.43], [-8.32, 4.15, 41.42], [-6.35, -2.01, 41.35], [-8.21, 0.19, 41.33], [-8.21, -2.31, 40.15], [-7.98, 2.05, 40.18], [-6.79, 4.28, 39.18], [-6.3, 0.61, 39.18], [-6.45, 4.29, 37.34], [-6.45, 0.19, 37.35], [-6.58, -1.71, 37.33], [-8.46, 0.43, 37.36], [-6.41, 2.4, 37.01], [-8.48, 4.34, 36.96], [-8.41, 2.25, 35.3], [-4.44, 2.25, 35.3], [-6.71, 0.24, 35.3], [-6.36, 4.63, 35.3], [-8.47, 4.35, 33.64], [-6.46, 2.4, 33.56], [-6.44, 0.17, 33.29], [-6.46, 4.31, 33.29], [-8.45, 0.38, 33.16], [-6.54, -1.73, 33.31], [-6.0, 0.53, 31.46], [-6.78, 4.19, 31.38], [-7.38, 2.37, 30.49], [-9.12, -2.66, 29.66], [-8.77, 3.48, 29.24], [-5.56, 2.41, 29.37]], "relaxed_positions_A": [[-7.1, 1.37, 6.8], [-9.47, 2.74, 7.42], [-9.46, 0.0, 9.39], [-7.1, 1.37, 11.25], [-9.47, 2.73, 12.24], [-7.1, 1.37, 14.21], [-9.47, 2.73, 15.2], [-9.47, 0.0, 17.05], [-7.1, 1.37, 18.9], [-9.47, 2.73, 19.89], [-7.1, 1.37, 21.86], [-9.5, 2.75, 22.85], [-9.53, 0.05, 24.68], [-7.28, 1.29, 26.49], [-9.39, 2.98, 27.48], [-2.37, 1.37, 6.8], [-4.73, 2.74, 7.42], [-4.73, 0.0, 9.39], [-2.37, 1.37, 11.25], [-4.73, 2.73, 12.24], [-2.37, 1.37, 14.21], [-4.73, 2.73, 15.2], [-4.73, 0.0, 17.05], [-2.37, 1.37, 18.9], [-4.73, 2.73, 19.89], [-2.37, 1.37, 21.86], [-4.72, 2.75, 22.85], [-4.75, 0.09, 24.67], [-2.49, 1.39, 26.74], [-5.02, 2.57, 27.44], [-4.74, 5.47, 6.8], [-7.1, -1.36, 7.42], [-7.1, 4.1, 9.39], [-4.73, 5.47, 11.25], [-7.1, -1.37, 12.24], [-4.73, 5.47, 14.21], [-7.1, -1.37, 15.2], [-7.1, 4.1, 17.05], [-4.73, 5.47, 18.9], [-7.1, -1.37, 19.89], [-4.73, 5.47, 21.86], [-7.1, -1.37, 22.86], [-7.16, 4.04, 24.66], [-4.69, 5.25, 26.38], [-6.73, -1.26, 27.57], [-9.47, -2.73, 6.8], [-11.83, -1.36, 7.42], [-11.83, 4.1, 9.39], [-9.47, -2.73, 11.25], [-11.84, -1.37, 12.24], [-9.47, -2.73, 14.21], [-11.84, -1.37, 15.2], [0.0, 0.0, 17.05], [-9.47, -2.73, 18.9], [-11.84, -1.37, 19.89], [-9.47, -2.73, 21.86], [-11.83, -1.38, 22.86], [-0.02, 0.07, 24.84], [-9.28, -2.51, 26.51], [-0.11, 2.82, 27.78], [-0.0, 5.47, 6.8], [-2.37, 6.84, 7.42], [-2.36, 4.1, 9.39], [-11.84, 1.37, 11.25], [-2.37, 6.83, 12.24], [-11.84, 1.37, 14.21], [-2.37, 6.83, 15.2], [-2.37, 4.1, 17.05], [-11.84, 1.37, 18.9], [-2.37, 6.83, 19.89], [-11.84, 1.37, 21.86], [-2.36, 6.82, 22.91], [-2.24, 4.01, 24.73], [-11.75, 1.49, 26.72], [-2.42, 6.82, 27.29], [-4.31, 4.47, 53.65], [-2.7, 2.06, 53.67], [-6.66, -0.32, 52.56], [-2.05, 0.5, 52.52], [-4.94, 6.07, 51.3], [-0.19, 6.85, 51.27], [-4.5, 6.31, 49.47], [-0.53, 6.33, 49.48], [-4.57, 0.33, 49.5], [-2.55, 6.52, 49.55], [-4.45, 4.44, 49.08], [-2.55, 2.29, 49.04], [-2.49, 0.18, 47.46], [-2.47, 4.29, 47.46], [-0.79, 6.37, 47.46], [-4.38, 6.66, 47.46], [-2.56, 2.27, 45.8], [-4.43, 4.44, 45.74], [-2.54, 6.57, 45.4], [-4.61, 0.32, 45.43], [-0.53, 6.33, 45.41], [-4.47, 6.33, 45.42], [-0.38, 6.74, 43.58], [-4.82, 6.32, 43.58], [-2.07, -0.01, 42.57], [-6.23, -0.28, 42.61], [-2.29, 6.33, 41.43], [-4.37, 0.03, 41.41], [-2.4, 2.08, 41.34], [-4.26, 4.28, 41.33], [-4.26, 1.78, 40.14], [-4.03, 6.14, 40.18], [-2.84, 0.17, 39.17], [-2.36, 4.7, 39.17], [-2.5, 0.18, 37.33], [-2.5, 4.27, 37.34], [-2.63, 2.37, 37.32], [-4.52, 4.52, 37.35], [-2.46, 6.49, 37.01], [-4.53, 0.23, 36.96], [-4.46, 6.33, 35.29], [-0.49, 6.34, 35.29], [-2.77, 4.32, 35.3], [-2.41, 0.51, 35.29], [-4.52, 0.22, 33.71], [-2.49, 6.49, 33.59], [-2.53, 4.3, 33.27], [-2.53, 0.17, 33.29], [-4.53, 4.48, 33.24], [-2.58, 2.39, 33.34], [-2.24, 4.65, 31.45], [-2.8, 0.32, 31.44], [-4.51, 5.11, 29.5], [-4.39, 0.42, 29.9], [-5.75, -1.34, 29.29], [-2.76, 6.4, 29.19], [-0.36, 0.37, 53.65], [-10.59, 2.06, 53.67], [-2.71, 3.77, 52.56], [-9.94, 0.5, 52.52], [-1.0, 1.97, 51.3], [-8.08, -1.35, 51.27], [-0.55, 2.21, 49.47], [-8.42, -1.86, 49.48], [-0.62, 4.43, 49.5], [-10.44, -1.68, 49.55], [-0.5, 0.34, 49.08], [-10.44, 2.29, 49.04], [-10.38, 0.18, 47.46], [-10.36, 4.29, 47.46], [-8.68, -1.83, 47.46], [-0.44, 2.56, 47.46], [-10.45, 2.27, 45.8], [-0.49, 0.34, 45.74], [-10.43, -1.63, 45.4], [-0.66, 4.42, 45.43], [-8.42, -1.87, 45.41], [-0.52, 2.23, 45.42], [-8.27, -1.46, 43.58], [-0.87, 2.22, 43.58], [-9.96, -0.01, 42.57], [-2.29, 3.82, 42.61], [-10.18, -1.87, 41.43], [-0.43, 4.13, 41.41], [-10.29, 2.08, 41.34], [-0.32, 0.18, 41.33], [-0.32, 5.88, 40.14], [-0.09, 2.04, 40.18], [-10.73, 0.17, 39.17], [-10.25, -3.5, 39.17], [-10.39, 0.18, 37.33], [-10.39, 4.27, 37.34], [-10.52, 2.37, 37.32], [-0.57, 0.42, 37.35], [-10.35, -1.71, 37.01], [-0.58, 4.32, 36.96], [-0.52, 2.23, 35.29], [-8.38, -1.86, 35.29], [-10.66, 4.32, 35.3], [-10.3, 0.51, 35.29], [-0.57, 4.36, 33.67], [-10.36, -1.69, 33.66], [-10.4, 4.26, 33.27], [-10.41, 0.17, 33.26], [-0.58, 0.37, 33.29], [-10.47, 2.35, 33.25], [-10.32, -3.41, 31.49], [-10.89, -0.12, 31.42], [-0.44, 2.36, 30.92], [-0.88, 5.67, 30.0], [-1.07, 3.69, 29.32], [-11.14, -2.34, 29.24], [-8.25, 0.37, 53.65], [-6.64, -2.04, 53.67], [-10.6, 3.77, 52.56], [-5.99, 4.6, 52.52], [-8.89, 1.97, 51.3], [-4.14, 2.75, 51.27], [-8.44, 2.21, 49.47], [-4.48, 2.23, 49.48], [-8.51, 4.43, 49.5], [-6.49, 2.42, 49.55], [-8.39, 0.34, 49.08], [-6.5, -1.81, 49.04], [-6.43, 4.28, 47.46], [-6.41, 0.19, 47.46], [-4.74, 2.27, 47.46], [-8.33, 2.56, 47.46], [-6.5, -1.83, 45.8], [-8.38, 0.34, 45.74], [-6.49, 2.47, 45.4], [-8.55, 4.42, 45.43], [-4.47, 2.23, 45.41], [-8.41, 2.23, 45.42], [-4.32, 2.64, 43.58], [-8.76, 2.22, 43.58], [-6.01, 4.09, 42.57], [-10.18, 3.82, 42.61], [-6.24, 2.23, 41.43], [-8.32, 4.13, 41.41], [-6.35, -2.02, 41.34], [-8.21, 0.18, 41.33], [-8.21, -2.32, 40.14], [-7.98, 2.04, 40.18], [-6.79, 4.27, 39.17], [-6.3, 0.6, 39.17], [-6.44, 4.28, 37.33], [-6.45, 0.17, 37.34], [-6.58, -1.73, 37.32], [-8.46, 0.42, 37.35], [-6.41, 2.39, 37.01], [-8.47, 4.32, 36.96], [-8.41, 2.23, 35.29], [-4.44, 2.24, 35.29], [-6.71, 0.22, 35.3], [-6.35, 4.61, 35.29], [-8.47, 4.34, 33.65], [-6.44, 2.39, 33.59], [-6.44, 0.15, 33.26], [-6.47, 4.27, 33.25], [-8.44, 0.39, 33.16], [-6.54, -1.74, 33.28], [-5.99, 0.56, 31.46], [-6.8, 4.1, 31.37], [-7.37, 2.3, 30.33], [-9.09, -2.62, 29.72], [-8.83, 3.53, 29.26], [-5.45, 2.48, 29.37]], "largest_force_eV_per_A": 0.06}, "notes_on_the_results": {"warnings": ["In the slab of SrBi₂Ta₂O₉, the elements' potentials have shifted from the bulk's by amounts that differ by 0.37 eV, and their mean places its edges.", "SrBi₂Ta₂O₉'s bare levels, and so the dipole, are those of its partly filled plane, and may be far from a real surface's. So may the line-up, where the crystals hardly bond.", "The joined cell has rearranged, moving an atom of O in SrBi₂Ta₂O₉ by 1.9 Å, and another search could end elsewhere.", "In the joined cell, through much of the slab of SrBi₂Ta₂O₉, some distances between neighbours have changed by about 0.3 Å beyond any strain, so it may no longer have the structure that is named.", "The comparison with measurements had no search of the whole zone, and took every spin–orbit shift from r²SCAN, so it doesn't test how the edges of CaMg₂Bi₂ and SrBi₂Ta₂O₉ are found here."], "why_null": "Values of valence_offset_eV, conduction_offset_eV, interface_dipole_eV and alignment that aren't known to be sound are left out."}, "run_times": ["structure search with the learned potential PET-MAD and D3 (243 atoms): 874 s on 16 vCPUs (AMD EPYC).", "r²SCAN+rVV10 potentials and edges of a bulk crystal in our DFT code, 2 runs (5 to 28 atoms): 5 to 16 s each on 16 vCPUs (AMD EPYC).", "HSE06 band edges of a bulk crystal in our DFT code (5 atoms): 15 s on 16 vCPUs (AMD EPYC).", "HSE06 band edges of a bulk crystal in our DFT code (28 atoms): 33 s on 60 vCPUs (AMD EPYC).", "r²SCAN+rVV10 relaxation of a slab in our DFT code, 3 runs (75 to 243 atoms): 59 to 1,832 s each on 16 vCPUs (Intel Xeon).", "r²SCAN+rVV10 single point of a slab in our DFT code (243 atoms): 412 s on 60 vCPUs (Intel Xeon).", "r²SCAN+rVV10 single point of a slab in our DFT code, 2 runs (75 to 168 atoms): 72 to 188 s each on 16 vCPUs (Intel Xeon).", "HSE06 band edges of CaMg₂Bi₂, at listed points and over the zone, in our DFT code (5 atoms): 13 s on 16 vCPUs (AMD EPYC).", "HSE06 band edges of CaMg₂Bi₂ over the zone, without and with spin–orbit coupling, each started from r²SCAN, in our DFT code (5 atoms): 109 s on 16 vCPUs (Intel Xeon).", "HSE06 band edges of SrBi₂Ta₂O₉, at listed points and over the zone, in our DFT code (28 atoms): 77 s on 16 vCPUs (AMD EPYC).", "HSE06 band edges of SrBi₂Ta₂O₉ over the zone, without and with spin–orbit coupling, each started from r²SCAN, in our DFT code (28 atoms): 733 s on 16 vCPUs (Intel Xeon)."]}